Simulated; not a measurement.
{"series": "Paramagnetic pairs with Zn on a site of Si in silicon, at the charge +1", "what_changes": "its partner (a small v is a vacancy)", "about": "These values are gathered from the members' own records, and the series may have further members that aren't given here. A pair of members is compared in the methods that have both. The methods disagree on it if two put it in opposite orders, each by more than any stated margin, and it's otherwise too close to tell if one is within that margin. Signs are counted likewise. A percentage is null where the mean size is within the margin. Agreement between methods doesn't show that they're right.", "quantities": [{"quantity": "the principal hyperfine coupling of ²⁹Si, for the shell and along the axis where it's largest in HSE06, in MHz", "methods_and_checks": ["These are calculated by DFT in VASP, in HSE06, a dielectric-dependent PBE0, r²SCAN and PBEsol, all at HSE06's static structure, with no spin–orbit coupling. Even in the hybrids, a small isotropic part can be off by tens of per cent or more for that reason, as each record's tests on radicals show. Each cell has one k-point. For the same spin density a coupling goes as 1/S. Against measured couplings, HSE06's median error in size was 7% for nuclei other than transition-metal guests' own, which passed our check, and 39% for those, which missed it: d³ and d⁵ ions were too small, and the d⁷ and d⁸ ions of Co, Ni and Cu too large."], "members": [{"member": "As_Si, S = 1", "note": "another state is close; its spin is spread widely", "HSE06": -54.8, "DD-PBE0": -42.7, "r²SCAN": -48.2, "PBEsol": -35.7}, {"member": "Cr_i, S = 3/2", "note": "has opposed spins", "HSE06": 41.8, "DD-PBE0": 29.0, "r²SCAN": 32.6, "PBEsol": 20.6}, {"member": "Cu_i, S = 1", "note": "another state is close; the PAW file's error in its metal's a is large; its spin is spread widely", "HSE06": -56.7, "DD-PBE0": -43.6, "r²SCAN": -49.9, "PBEsol": -34.8}, {"member": "F_i, S = 1", "note": "another state is close; its one k-point may be rough. In PBEsol this coupling differs between the one k-point and a mesh by 25% of the larger.", "HSE06": -55.7, "DD-PBE0": -42.9, "r²SCAN": -50.3, "PBEsol": -32.9}, {"member": "Ge_Si, S = 3/2", "note": "another state is close; its one k-point may be rough; its spin is spread widely. In PBEsol this coupling differs between the one k-point and a mesh by 18% of the larger.", "HSE06": -37.6, "DD-PBE0": -30.4, "r²SCAN": -35.4, "PBEsol": -26.6}, {"member": "S_Si, S = 1/2", "note": "its own record has a further note; its spin is spread widely. The energy changes little in HSE06 as the spin is shared otherwise among its atoms, so a real centre may share it otherwise, or show an average. In PBEsol this coupling differs between the one k-point and a mesh by 16% of the larger.", "HSE06": -133.0, "DD-PBE0": -101.0, "r²SCAN": -109.0}, {"member": "Se_Si, S = 1/2", "note": "its own record has a further note; its spin is spread widely. The energy changes little in HSE06 as the spin is shared otherwise among its atoms, so a real centre may share it otherwise, or show an average. In PBEsol this coupling differs between the one k-point and a mesh by 17% of the larger.", "HSE06": -131.0, "DD-PBE0": -99.2, "r²SCAN": -109.0}, {"member": "Te_Si, S = 1/2", "note": "its spin is spread widely"}, {"member": "Zn_Si, S = 1/2", "note": "its one k-point may be rough; its spin is spread widely. In PBEsol this coupling differs between the one k-point and a mesh by 22% of the larger.", "HSE06": -61.6, "DD-PBE0": -52.1, "r²SCAN": -57.0, "PBEsol": -46.9}]}]}